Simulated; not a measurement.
{"film": "amorphous InGaZnO₄ of low density (4.75 g/cm³)", "defect": "an added N₂ molecule", "series": "N₂ molecules in amorphous InGaZnO₄ of low density (4.75 g/cm³), from site to site", "method": "Plane-wave PAW DFT in our DFT code, at the one k-point (¼, ¼, ¼) and at the film's own fixed lattice. r²SCAN found the structures, with the middle of a smooth cutoff at 330 eV in the searches and then at 540 eV. HSE06, DD-PBE0 and HISS are single points at those structures, at 510 eV. DD-PBE0 has 1/ε∞ = 0.337 of exact exchange, by the film's calculated ε∞, and HISS is a double range-separated hybrid. An even number of electrons was relaxed without spin, and then tested for a lower magnetic state in r²SCAN, but not in the hybrids. \"HSE06, relaxed\" is no single point, but has each structure converged again in HSE06. At each charge DFT relaxed starting structures about the site. Where a first round of those gave a form of the wanted sort, with an even number of electrons, a learned potential proposed more. The lowest form of that sort was taken, which needn't be the lowest in the cell. Where hops were searched, it then settled, step by step, into any lower minimum that it reaches with its charge kept, either over less than 0.2 eV or, if that minimum is no hop away, by a way no higher than its lowest hop. The film wasn't annealed about it. Only whole, neutral N₂ was searched. The first starts lay within about 3.5 Å of the chosen O, and were followed wherever they relaxed to. No dispersion correction was added, which would lower a molecule's energy in the film. Its turning and rattling are treated as harmonic vibrations, which is crude in a wide void. A formation energy counts from the free molecule at rest. The edges are from a 2×2×2 mesh through Γ. Electrons that spread over more than a quarter of the atoms are the band's, and give no value. Atoms' charges and spins, lengths and harmonic wavenumbers are r²SCAN's, the last with all but the defect's own atoms held. A free energy adds the ideal gases, those atoms' modes and an O₂'s spin states, less the chosen O's three modes for each O of the film that those atoms include or replace, and no other change in the film's vibrations or edges. To see whether the glass itself had relaxed, each of r²SCAN's forms was undone and relaxed, which can miss a gain. A form one hop away wasn't, and may include one. It's the end of a hop that was recorded, and others may end lower. In, Ga and Zn count as bonded to O, F or N within 2.65, 2.35 and 2.5 Å, and to Cl within 0.35 more. Two anions are bonded within 2.1 Å, or 2.3 with Cl. A metal's count of O leaves out an added O₂. Its bond to O is broken or made if it passes that length by 0.15 Å on both sides. Coordinates are in Å from the middle of the defect's anions, or from the O that has most of a lone hole, as are a form's distances to the chosen site and to other forms. The film's change leaves out any atom that is added or taken out, with its bonds.", "film's_making": "The film is modelled by 8 cubic, periodic and stoichiometric cells of 168 atoms, with no surface and no hydrogen of their own. A learned potential cooled each from a melt, at 10 K/ps from 1,900 to 700 K, in a swollen box that it then released, which left it less dense, with wider voids. r²SCAN relaxed the cells to zero pressure, though a cube keeps a shear stress of about 1 GPa, and aged them: it put a vacancy (neutral, and +2) or a proton at each O, or a hydride beside each metal atom, relaxed, undid that and relaxed again, and kept any form that was over 0.04 eV lower with no O–O or metal–metal bond. A wider search can still find lower ones. A sputtered or ALD film isn't made so, and its structure may differ.", "known_errors": "At 30 sites of ten such defects in three compositions, r²SCAN's search was repeated with up to twice the starts and other random shakes. Of their 55 forms, 51 kept their energy within 0.05 eV. The other four differed by 0.3 to 0.5 eV (20 to 35% of r²SCAN's mean gap), two each way, so a search can miss a lower form. In cells four times as large, relaxed again in r²SCAN at the lower cutoff and with no new search, 55 formation energies moved by 0.13 eV, and 39 levels by 0.12 (root mean squares; both about 9% of that gap). Those of charged added O, of two holes and of two trapped electrons moved by up to 0.5. At the same structures, 16 r²SCAN levels differed in VASP by 0.04 eV, and 47 formation energies by 0.08 (root mean squares; 3 and 6% of that gap).", "lab_check": "No energy or level of this defect in an amorphous film was compared with a measurement, so those and their trends with composition are unchecked.", "cell": {"atoms": "In24 Ga24 Zn24 O96", "side_Å": 13.92, "film's_density_g/cm³": 4.75}, "site": "cell 1, site 89, an O that was chosen beside its cell's widest void", "cell's_gap_eV": {"r²SCAN": 1.61, "HSE06": 2.76, "DD-PBE0": 4.31, "HISS": 3.64, "HSE06, relaxed": 2.82}, "charges": [{"charge": "0", "starting_structures": "27", "it_is": "an N₂ molecule", "bonds": ["N–N at 1.093 Å"], "its_anions": [{"atom": "N", "its_metals_(and_how_many_O_each_has)": "none", "Bader_charge_e": -0.04}, {"atom": "N", "its_metals_(and_how_many_O_each_has)": "none", "Bader_charge_e": 0.03}], "from_the_chosen_site_Å": 4.74, "film's_change": {"furthest_move": "In by 0.05 Å"}, "atoms_within_3.5_Å_xyz": "N -0.51 0.18 -0.06; N 0.51 -0.18 0.06; In -2.89 0.91 -1.63; O -2.00 -0.69 -2.73", "its_own_atoms'_wavenumbers_cm⁻¹": [2422, 123, 111, 60, 50, 38], "formation_energy_eV": {"r²SCAN": -0.17, "HSE06": -0.03, "DD-PBE0": -0.03, "HISS": -0.05}, "to_add_for_a_free_energy_eV": {"against": "1 bar of N₂", "100 °C": 0.44}}], "notes": ["At charge 0, relaxing in HSE06 led to another structure, with a move of 1.7 Å, so that has no value."], "note_on_the_runs": "A run of rough relaxations has up to four, with the time of all and the steps of the longest.", "run_times": ["rough r²SCAN relaxations of a search, in our DFT code, 8 runs (168 to 170 atoms): 101 to 1,243 s each on 4 vCPUs (AMD EPYC, Intel Xeon).", "relaxations with a learned potential, and not DFT (170 atoms): 6 s on one shared H100.", "r²SCAN relaxation and single point, in our DFT code (170 atoms): 483 s on 8 vCPUs (Intel Xeon).", "single points in HSE06, DD-PBE0, HISS, with the search for lower states, in our DFT code (170 atoms): 69 s on one H100.", "HSE06 relaxation and single point, in our DFT code (170 atoms): 33 s on one H100.", "r²SCAN force constants by finite differences, in our DFT code, 2 runs (168 to 170 atoms): 433 to 872 s each on 8 vCPUs (Intel Xeon).", "the molecule N₂ in each method, with its modes, in our DFT code (2 atoms): 230 s on 8 vCPUs (AMD EPYC).", "rough r²SCAN relaxations of a search, in our DFT code (168 atoms): 8 s on one H200.", "r²SCAN relaxation and single point, in our DFT code (168 atoms): 14 s on one H200.", "single points in HSE06, DD-PBE0, HISS, with the search for lower states, in our DFT code (168 atoms): 44 s on one H200.", "HSE06 relaxation and single point, in our DFT code (168 atoms): 23 s on one H200.", "single points in r²SCAN, HSE06, DD-PBE0, HISS, with the search for lower states, in our DFT code (168 atoms): 162 s on one H200.", "single points in HSE06, with the search for lower states, in our DFT code (168 atoms): 43 s on one H200."]}